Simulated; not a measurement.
{"series": "Pairs of In on a site of Zn with a defect on a site of O in wurtzite ZnO, at the charge +1", "what_changes": "the partner", "about": "These values are gathered from the members' own records, and the series may have further members that aren't given here. A pair of members is compared in the methods that have both. The methods disagree on it if two put it in opposite orders, each by more than any stated margin, and it's otherwise too close to tell if one is within that margin. Signs are counted likewise. A percentage is null where the mean size is within the margin. Agreement between methods doesn't show that they're right.", "quantities": [{"quantity": "the relaxation volume with the Fermi level tied to the conduction band's edge, in Å³", "methods_and_checks": ["Plane-wave PAW DFT, from supercells' stresses, with each method on its own lattice. Against measurements, and as a share of their mean size, HSE06 missed the volumes of 12 dopants in Si, Ge, GaAs and diamond by 20% on average, the pressure shifts of 16 levels in Si, Ge, GaAs and InP by 19%, and the traceless dipoles of 6 defects in Si and diamond by 26%, with every clear sign right. Most of those levels' shifts are largely the band's own. No other host was checked, and so no oxide or nitride."], "members": [{"member": "N on a site of O", "HSE06": 12.4, "DD-r²SCAN": 12.3, "HSEsol": 11.6}, {"member": "a vacancy of O", "HSE06": 5.9, "DD-r²SCAN": 5.3, "r²SCAN": 4.4}], "agreement": {"margin": 0.7, "all methods": {"on_each_member's_sign": {"agree": 2, "disagree": 0}, "on_each_pair's_order": {"agree": 1, "disagree": 0}}, "DD-r²SCAN against HSE06": {"on_each_member's_sign": {"agree": 2, "disagree": 0}, "on_each_pair's_order": {"agree": 1, "disagree": 0}, "mean_difference": -0.35, "mean_absolute_difference_as_percent_of_the_mean_size": 3.8, "mean_absolute_difference_in_changes_between_members_as_percent_of_their_mean_size": 7.7}}}]}